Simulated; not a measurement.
{"formula": "AtI", "space_group": "Cmcm", "property": "relaxed structure and formation energy", "method": {"name": "r²SCAN+rVV10", "program": "our DFT code", "known_error": "On crystals of molecules or chains in our tests, it missed measured formation enthalpies by 0.07 eV per atom and volumes by 3% on average."}, "notes": ["A learned potential took the relaxation's first steps, and DFT finished it. No distortion of lower symmetry was looked for, except any that an order of spins or orbitals brings, so the crystal may be unstable against one.", "The values with spin–orbit coupling rest on a further run, with no atom moved. All the others leave it out. In our tests on six compounds, our DFT code and VASP differed by 0.01 eV per atom on average in the coupling's effect on the formation energy.", "The hull is built from a list of measured and predicted phases of these elements, in the same method. Most of those were relaxed by a learned potential and then loosely by DFT, which in a few left the potential's cell as it was.", "Nearly all the compounds of At from which the hull is built are copies of like elements' compounds, so a missing competing phase is likelier than usual.", "Spin–orbit coupling, left out unless a result names it, is strong in At. In our r²SCAN tests it raised four astatides' formation energies by 0.2 eV per At atom, lowered KAtF₄'s by as much, and narrowed the astatides' gaps by up to 0.9 eV.", "Astatine has no stable isotope, so this crystal is radioactive.", "The gap of a halide in r²SCAN+rVV10 is typically 25 to 35% too narrow, by our tests.", "With spin–orbit coupling a gap in r²SCAN+rVV10 is usually too narrow, so it needn't be nearer the real one than the gap without."], "values": {"formation_energy_eV_per_atom": -0.055, "energy_above_hull_meV_per_atom": 0, "band_gap_eV": 1.26, "gap_is_direct": false, "least_direct_gap_eV": 1.47, "density_g_per_cm3": 6.38, "volume_Å3_per_atom": 43.83, "magnetic_order": "none", "formation_energy_with_spin_orbit_eV_per_atom": -0.086, "band_gap_with_spin_orbit_eV": 0.89, "least_direct_gap_with_spin_orbit_eV": 1.35, "dimensions_of_bonding": 1, "is_polar": false, "nearest_neighbours_Å": {"At–I": 3.0}, "neighbours": {"At": "2 I at 3.00 Å (180° apart)", "I": "2 At at 3.00 Å (106° apart)"}, "lowest_mixture_of_other_formulas": [{"formula": "At", "share_of_atoms": 0.5}, {"formula": "I2", "share_of_atoms": 0.5}]}, "structure": {"cell": {"a": 7.255, "b": 5.055, "c": 9.56}, "sites": [["At", "4a", 0, 0, 0], ["I", "4c", 0, 0.3577, 0.25]], "relaxed_in": "r²SCAN+rVV10", "before_relaxation": {"source": "a guess, made by putting other elements into another crystal's structure, with its cell estimated from like compounds, by learned potentials and a fit to DFT's volumes", "space_group": "Cmcm", "cell": {"a": 7.604, "b": 5.684, "c": 9.02}, "sites": [["At", "4a", 0, 0, 0], ["I", "4c", 0, 0.3451, 0.25]]}}, "notes_on_the_results": {"notes": ["The strongest bonds, judged by their lengths, form chains, and the shortest contact between those is At–I at 4.03 Å.", "The formation energy is relative to solid At₂ (a calculated form, as the solid has never been made) and solid I₂.", "Rough estimates put some other structures of this formula higher. They rest partly on a stored DFT result in our DFT code's r²SCAN, shifted by a fit to the scale of our DFT code's r²SCAN+rVV10, and partly on a structure that a learned potential relaxed, and DFT didn't.", "No moments survive from a start with parallel spins.", "The band gap is indirect, from a point near k = (0.49, 0.49, 0.48) to a point near k = (1, 0, 0.39). The least direct gap lies at a point near k = (1, 0.17, 0). Here k is in the reciprocal axes of the conventional cell."]}, "run_times": {"relaxation_and_ground_state": ["The learned potential PET-MAD, first guess at the structure, which DFT may not use (4 atoms): 13 s on 4 vCPUs (AMD EPYC).", "Our DFT code, r²SCAN+rVV10 single point, 2 runs (4 atoms): 5 s (30 k-points) and 16 s (48 k-points, spin-polarised) on 4 vCPUs (AMD EPYC).", "Our DFT code, r²SCAN+rVV10 relaxation, unconverged (4 atoms, 48 k-points, 30 steps): 2.2 min on 4 vCPUs (AMD EPYC).", "Our DFT code, r²SCAN+rVV10 relaxation, 2 runs (4 atoms): 63 s (75 k-points, 16 steps) and 2.3 min (216 k-points, 20 steps) on 4 vCPUs (AMD EPYC).", "Our DFT code, r²SCAN+rVV10 single point with band energies, 5 runs (4 atoms, 75 k-points): from 6 s (bands at 6 k-points) to 10 s (bands at 78 k-points) on 4 vCPUs (AMD EPYC), summing to 37 s.", "Our DFT code, r²SCAN+rVV10+SOC single point with band energies (4 atoms, 30 k-points, bands at 14 k-points): 34 s on 4 vCPUs (AMD EPYC).", "Our DFT code, r²SCAN+rVV10+SOC single point with band energies (4 atoms, 30 k-points, with a search for the band edges over many further k-points): 82 s on 16 vCPUs (AMD EPYC).", "Together these used 51 vCPU-minutes."]}}